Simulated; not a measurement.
{"film": "ScSi", "about": "The clean faces of a conductor for atomic layer deposition.", "method": "Plane-wave PAW DFT, with no Hubbard U or spin–orbit coupling. rev-vdW-DF2 made the structures, and the other functionals are single points on those. Each energy had a search for lower electronic states, and is extrapolated to no smearing. optB88-vdW is close kin to rev-vdW-DF2, so their agreement shows little, and RPBE has no dispersion, which leaves layered and molecular crystals strained or unbound. Each slab is at least 12 Å thick, with the same ending on both sides and its middle held, and was shaken and relaxed in the face's smallest cell, so no larger reconstruction was searched. optB88-vdW and RPBE have spin on a slab only where rev-vdW-DF2 found a moment. Only up to nine faces with the smallest cells were tried, and none whose two sides can't be alike. Surface energies are at the middle of the range of chemical potentials, whose limits are where the film lies beside its neighbours among the solids that were calculated, by each functional's static energies. The indices are those of a cell with sides of 3.975, 9.870 and 3.658 Å.", "lab_check": "These surface energies and work functions haven't been checked against measurements.", "crystal_in_rev-vdW-DF2": {"space_group": "Cmcm (63)", "cell_of_the_indices": {"a_Å": 3.975, "b_Å": 9.87, "c_Å": 3.658, "alpha": 90.0, "beta": 90.0, "gamma": 90.0}}, "Si-poor_and_rich_neighbours": {"rev-vdW-DF2": ["Sc5Si3", "Si"], "r²SCAN+rVV10": ["Sc5Si3", "Si"], "optB88-vdW": ["Sc5Si3", "Si"], "RPBE": ["Sc5Si3", "Si"]}, "faces": [{"face": "(010), ending 2", "outer_planes_as_cut_with_their_depths_in_Å": "Sc 0.0; Si 0.6; Si 2.2; Sc 2.7", "cell_in_Å²": 14.5, "surface_energy_in_J/m²": {"rev-vdW-DF2": 1.35, "r²SCAN+rVV10": 1.39, "optB88-vdW": 1.31, "RPBE": 1.03}, "work_function_in_eV": {"rev-vdW-DF2": 2.98, "r²SCAN+rVV10": 2.68, "optB88-vdW": 2.97, "RPBE": 2.51}, "largest_move_in_rev-vdW-DF2_in_Å": 0.11}, {"face": "(111), ending 4", "outer_planes_as_cut_with_their_depths_in_Å": "Si 0.0; Sc 0.1; Sc 0.7; Si 0.9", "cell_in_Å²": 27.6, "surface_energy_in_J/m²": {"rev-vdW-DF2": 1.44, "r²SCAN+rVV10": 1.47, "optB88-vdW": 1.36, "RPBE": 1.09}, "work_function_in_eV": {"rev-vdW-DF2": 4.26, "r²SCAN+rVV10": 4.16, "optB88-vdW": 4.27, "RPBE": 3.95}, "largest_move_in_rev-vdW-DF2_in_Å": 0.15}, {"face": "(001)", "outer_planes_as_cut_with_their_depths_in_Å": "ScSi 0.0; ScSi 1.8; ScSi 3.7; ScSi 5.5", "cell_in_Å²": 19.6, "surface_energy_in_J/m²": {"rev-vdW-DF2": 1.59, "r²SCAN+rVV10": 1.64, "optB88-vdW": 1.51, "RPBE": 1.22}, "work_function_in_eV": {"rev-vdW-DF2": 3.89, "r²SCAN+rVV10": 3.76, "optB88-vdW": 3.9, "RPBE": 3.57}, "largest_move_in_rev-vdW-DF2_in_Å": 0.23}, {"face": "(131), ending 3", "outer_planes_as_cut_with_their_depths_in_Å": "Sc 0.0; Si 0.3; Si 0.4; Sc 0.7", "cell_in_Å²": 34.4, "surface_energy_in_J/m²": {"rev-vdW-DF2": 1.66, "r²SCAN+rVV10": 1.72, "optB88-vdW": 1.59, "RPBE": 1.32}, "work_function_in_eV": {"rev-vdW-DF2": 3.75, "r²SCAN+rVV10": 3.58, "optB88-vdW": 3.75, "RPBE": 3.41}, "largest_move_in_rev-vdW-DF2_in_Å": 0.17}, {"face": "(010), ending 4", "outer_planes_as_cut_with_their_depths_in_Å": "Si 0.0; Sc 0.6; Sc 2.8; Si 3.3", "cell_in_Å²": 14.5, "surface_energy_in_J/m²": {"rev-vdW-DF2": 1.81, "r²SCAN+rVV10": 1.9, "optB88-vdW": 1.68, "RPBE": 1.49}, "work_function_in_eV": {"rev-vdW-DF2": 4.93, "r²SCAN+rVV10": 4.92, "optB88-vdW": 4.95, "RPBE": 4.66}, "largest_move_in_rev-vdW-DF2_in_Å": 0.13}, {"face": "(201)", "outer_planes_as_cut_with_their_depths_in_Å": "ScSi 0.0; ScSi 0.9; ScSi 1.7; ScSi 2.6", "cell_in_Å²": 41.1, "surface_energy_in_J/m²": {"rev-vdW-DF2": 1.81, "r²SCAN+rVV10": 1.88, "optB88-vdW": 1.74, "RPBE": 1.45}, "work_function_in_eV": {"rev-vdW-DF2": 3.85, "r²SCAN+rVV10": 3.69, "optB88-vdW": 3.86, "RPBE": 3.52}, "largest_move_in_rev-vdW-DF2_in_Å": 0.28}, {"face": "(021), ending 4", "outer_planes_as_cut_with_their_depths_in_Å": "Si 0.0; Sc 1.1; Sc 1.3; Si 2.4", "cell_in_Å²": 24.4, "surface_energy_in_J/m²": {"rev-vdW-DF2": 1.83, "r²SCAN+rVV10": 1.89, "optB88-vdW": 1.75, "RPBE": 1.45}, "work_function_in_eV": {"rev-vdW-DF2": 4.56, "r²SCAN+rVV10": 4.49, "optB88-vdW": 4.57, "RPBE": 4.29}, "largest_move_in_rev-vdW-DF2_in_Å": 0.27}, {"face": "(130), ending 4", "outer_planes_as_cut_with_their_depths_in_Å": "Si 0.0; Sc 0.4; Sc 0.8; Si 1.2", "cell_in_Å²": 28.3, "surface_energy_in_J/m²": {"rev-vdW-DF2": 1.86, "r²SCAN+rVV10": 1.89, "optB88-vdW": 1.8, "RPBE": 1.5}, "work_function_in_eV": {"rev-vdW-DF2": 4.17, "r²SCAN+rVV10": 4.06, "optB88-vdW": 4.18, "RPBE": 3.85}, "largest_move_in_rev-vdW-DF2_in_Å": 0.09, "largest_moment_in_rev-vdW-DF2_in_μB": 0.34, "magnetic_in": ["rev-vdW-DF2", "r²SCAN+rVV10", "optB88-vdW", "RPBE"]}, {"face": "(131), ending 1", "outer_planes_as_cut_with_their_depths_in_Å": "Si2 0.0; Sc 0.4; Sc 1.7; Si2 2.1", "cell_in_Å²": 34.4, "surface_energy_in_J/m²": {"rev-vdW-DF2": 1.98, "r²SCAN+rVV10": 2.06, "optB88-vdW": 1.87, "RPBE": 1.63}, "rev-vdW-DF2_at_the_Si-poor_and_rich_limits": [2.23, 1.72], "work_function_in_eV": {"rev-vdW-DF2": 4.59, "r²SCAN+rVV10": 4.54, "optB88-vdW": 4.62, "RPBE": 4.32}, "largest_move_in_rev-vdW-DF2_in_Å": 0.12}, {"face": "(110), ending 1", "outer_planes_as_cut_with_their_depths_in_Å": "Si 0.0; Si 0.6; Sc 1.6; Sc 2.7", "cell_in_Å²": 19.5, "surface_energy_in_J/m²": {"rev-vdW-DF2": 1.99, "r²SCAN+rVV10": 2.1, "optB88-vdW": 1.9, "RPBE": 1.68}, "rev-vdW-DF2_at_the_Si-poor_and_rich_limits": [2.45, 1.54], "work_function_in_eV": {"rev-vdW-DF2": 5.05, "r²SCAN+rVV10": 5.04, "optB88-vdW": 5.08, "RPBE": 4.83}, "largest_move_in_rev-vdW-DF2_in_Å": 0.13}, {"face": "(110), ending 4", "outer_planes_as_cut_with_their_depths_in_Å": "Sc 0.0; Si 1.0; Si 1.6; Sc 2.7", "cell_in_Å²": 19.5, "surface_energy_in_J/m²": {"rev-vdW-DF2": 2.01, "r²SCAN+rVV10": 2.11, "optB88-vdW": 1.95, "RPBE": 1.68}, "work_function_in_eV": {"rev-vdW-DF2": 2.89, "r²SCAN+rVV10": 2.51, "optB88-vdW": 2.89, "RPBE": 2.31}, "largest_move_in_rev-vdW-DF2_in_Å": 0.23}, {"face": "(100)", "outer_planes_as_cut_with_their_depths_in_Å": "Sc2Si2 0.0; Sc2Si2 2.0; Sc2Si2 4.0; Sc2Si2 6.0", "cell_in_Å²": 36.1, "surface_energy_in_J/m²": {"rev-vdW-DF2": 2.03, "r²SCAN+rVV10": 2.1, "optB88-vdW": 1.96, "RPBE": 1.68}, "work_function_in_eV": {"rev-vdW-DF2": 4.12, "r²SCAN+rVV10": 3.83, "optB88-vdW": 4.14, "RPBE": 3.83}, "largest_move_in_rev-vdW-DF2_in_Å": 0.08, "magnetic_in": ["r²SCAN+rVV10"]}, {"face": "(021), ending 1", "outer_planes_as_cut_with_their_depths_in_Å": "Sc 0.0; Sc 0.2; Si 1.3; Si 1.8", "cell_in_Å²": 24.4, "surface_energy_in_J/m²": {"rev-vdW-DF2": 2.04, "r²SCAN+rVV10": 2.06, "optB88-vdW": 1.98, "RPBE": 1.68}, "rev-vdW-DF2_at_the_Si-poor_and_rich_limits": [1.68, 2.4], "work_function_in_eV": {"rev-vdW-DF2": 3.44, "r²SCAN+rVV10": 3.24, "optB88-vdW": 3.43, "RPBE": 3.07}, "largest_move_in_rev-vdW-DF2_in_Å": 0.2, "largest_moment_in_rev-vdW-DF2_in_μB": 0.29, "magnetic_in": ["rev-vdW-DF2", "r²SCAN+rVV10", "optB88-vdW", "RPBE"]}, {"face": "(111), ending 2", "outer_planes_as_cut_with_their_depths_in_Å": "Sc 0.0; Si 0.1; Si 1.9; Sc 2.0", "cell_in_Å²": 27.6, "surface_energy_in_J/m²": {"rev-vdW-DF2": 2.04, "r²SCAN+rVV10": 2.12, "optB88-vdW": 1.95, "RPBE": 1.67}, "work_function_in_eV": {"rev-vdW-DF2": 3.62, "r²SCAN+rVV10": 3.47, "optB88-vdW": 3.64, "RPBE": 3.3}, "largest_move_in_rev-vdW-DF2_in_Å": 0.35}, {"face": "(021), ending 2", "outer_planes_as_cut_with_their_depths_in_Å": "Sc 0.0; Si 1.1; Si 1.6; Sc 2.8", "cell_in_Å²": 24.4, "surface_energy_in_J/m²": {"rev-vdW-DF2": 2.05, "r²SCAN+rVV10": 2.15, "optB88-vdW": 1.96, "RPBE": 1.71}, "work_function_in_eV": {"rev-vdW-DF2": 2.75, "r²SCAN+rVV10": 2.39, "optB88-vdW": 2.74, "RPBE": 2.27}, "largest_move_in_rev-vdW-DF2_in_Å": 0.27}, {"face": "(130), ending 1", "outer_planes_as_cut_with_their_depths_in_Å": "Sc 0.0; Sc 0.4; Si 0.8; Si 2.1", "cell_in_Å²": 28.3, "surface_energy_in_J/m²": {"rev-vdW-DF2": 2.1, "r²SCAN+rVV10": 2.16, "optB88-vdW": 2.03, "RPBE": 1.75}, "rev-vdW-DF2_at_the_Si-poor_and_rich_limits": [1.79, 2.41], "work_function_in_eV": {"rev-vdW-DF2": 3.59, "r²SCAN+rVV10": 3.31, "optB88-vdW": 3.61, "RPBE": 3.29}, "largest_move_in_rev-vdW-DF2_in_Å": 0.19, "magnetic_in": ["r²SCAN+rVV10"]}, {"face": "(131), ending 2", "outer_planes_as_cut_with_their_depths_in_Å": "Sc 0.0; Sc 1.4; Si2 1.7; Sc 2.1", "cell_in_Å²": 34.4, "surface_energy_in_J/m²": {"rev-vdW-DF2": 2.13, "r²SCAN+rVV10": 2.21, "optB88-vdW": 2.06, "RPBE": 1.78}, "rev-vdW-DF2_at_the_Si-poor_and_rich_limits": [1.88, 2.39], "work_function_in_eV": {"rev-vdW-DF2": 3.13, "r²SCAN+rVV10": 2.91, "optB88-vdW": 3.13, "RPBE": 2.77}, "largest_move_in_rev-vdW-DF2_in_Å": 0.26, "magnetic_in": ["r²SCAN+rVV10"]}, {"face": "(021), ending 3", "outer_planes_as_cut_with_their_depths_in_Å": "Si 0.0; Si 0.5; Sc 1.6; Sc 1.8", "cell_in_Å²": 24.4, "surface_energy_in_J/m²": {"rev-vdW-DF2": 2.17, "r²SCAN+rVV10": 2.31, "optB88-vdW": 2.07, "RPBE": 1.88}, "rev-vdW-DF2_at_the_Si-poor_and_rich_limits": [2.53, 1.81], "work_function_in_eV": {"rev-vdW-DF2": 5.04, "r²SCAN+rVV10": 5.04, "optB88-vdW": 5.08, "RPBE": 4.83}, "largest_move_in_rev-vdW-DF2_in_Å": 0.13}, {"face": "(111), ending 1", "outer_planes_as_cut_with_their_depths_in_Å": "Sc 0.0; Sc 0.6; Si 0.7; Si 2.5", "cell_in_Å²": 27.6, "surface_energy_in_J/m²": {"rev-vdW-DF2": 2.23, "r²SCAN+rVV10": 2.32, "optB88-vdW": 2.17, "RPBE": 1.88}, "rev-vdW-DF2_at_the_Si-poor_and_rich_limits": [1.91, 2.55], "work_function_in_eV": {"rev-vdW-DF2": 3.21, "r²SCAN+rVV10": 3.03, "optB88-vdW": 3.22, "RPBE": 2.83}, "largest_move_in_rev-vdW-DF2_in_Å": 0.29, "magnetic_in": ["r²SCAN+rVV10"]}, {"face": "(130), ending 2", "outer_planes_as_cut_with_their_depths_in_Å": "Sc 0.0; Si 0.4; Si 1.7; Sc 2.1", "cell_in_Å²": 28.3, "surface_energy_in_J/m²": {"rev-vdW-DF2": 2.33, "r²SCAN+rVV10": 2.48, "optB88-vdW": 2.24, "RPBE": 2.0}, "work_function_in_eV": {"rev-vdW-DF2": 3.45, "r²SCAN+rVV10": 3.24, "optB88-vdW": 3.46, "RPBE": 3.08}, "largest_move_in_rev-vdW-DF2_in_Å": 0.23}, {"face": "(111), ending 3", "outer_planes_as_cut_with_their_depths_in_Å": "Si 0.0; Si 1.7; Sc 1.9; Sc 2.5", "cell_in_Å²": 27.6, "surface_energy_in_J/m²": {"rev-vdW-DF2": 2.34, "r²SCAN+rVV10": 2.5, "optB88-vdW": 2.24, "RPBE": 2.01}, "rev-vdW-DF2_at_the_Si-poor_and_rich_limits": [2.66, 2.02], "work_function_in_eV": {"rev-vdW-DF2": 5.1, "r²SCAN+rVV10": 5.12, "optB88-vdW": 5.14, "RPBE": 4.89}, "largest_move_in_rev-vdW-DF2_in_Å": 0.39, "magnetic_in": ["r²SCAN+rVV10"]}, {"face": "(110), ending 2", "outer_planes_as_cut_with_their_depths_in_Å": "Si 0.0; Sc 1.0; Sc 2.1; Si 3.1", "cell_in_Å²": 19.5, "surface_energy_in_J/m²": {"rev-vdW-DF2": 2.36, "r²SCAN+rVV10": 2.53, "optB88-vdW": 2.26, "RPBE": 2.03}, "work_function_in_eV": {"rev-vdW-DF2": 4.91, "r²SCAN+rVV10": 4.91, "optB88-vdW": 4.94, "RPBE": 4.65}, "largest_move_in_rev-vdW-DF2_in_Å": 0.14}, {"face": "(110), ending 3", "outer_planes_as_cut_with_their_depths_in_Å": "Sc 0.0; Sc 1.0; Si 2.1; Si 2.7", "cell_in_Å²": 19.5, "surface_energy_in_J/m²": {"rev-vdW-DF2": 2.41, "r²SCAN+rVV10": 2.49, "optB88-vdW": 2.38, "RPBE": 2.06}, "rev-vdW-DF2_at_the_Si-poor_and_rich_limits": [1.96, 2.87], "work_function_in_eV": {"rev-vdW-DF2": 3.61, "r²SCAN+rVV10": 3.66, "optB88-vdW": 3.61, "RPBE": 3.36}, "largest_move_in_rev-vdW-DF2_in_Å": 0.11, "magnetic_in": ["r²SCAN+rVV10"]}, {"face": "(130), ending 3", "outer_planes_as_cut_with_their_depths_in_Å": "Si 0.0; Si 1.3; Sc 1.7; Sc 2.1", "cell_in_Å²": 28.3, "surface_energy_in_J/m²": {"rev-vdW-DF2": 2.53, "r²SCAN+rVV10": 2.7, "optB88-vdW": 2.41, "RPBE": 2.23}, "rev-vdW-DF2_at_the_Si-poor_and_rich_limits": [2.84, 2.21], "work_function_in_eV": {"rev-vdW-DF2": 5.24, "r²SCAN+rVV10": 5.24, "optB88-vdW": 5.28, "RPBE": 5.02}, "largest_move_in_rev-vdW-DF2_in_Å": 0.12, "largest_moment_in_rev-vdW-DF2_in_μB": 0.22, "magnetic_in": ["rev-vdW-DF2", "r²SCAN+rVV10", "optB88-vdW", "RPBE"]}, {"face": "(010), ending 3", "outer_planes_as_cut_with_their_depths_in_Å": "Si 0.0; Si 1.6; Sc 2.2; Sc 4.4", "cell_in_Å²": 14.5, "surface_energy_in_J/m²": {"rev-vdW-DF2": 2.57, "r²SCAN+rVV10": 2.78, "optB88-vdW": 2.44, "RPBE": 2.26}, "rev-vdW-DF2_at_the_Si-poor_and_rich_limits": [3.18, 1.96], "work_function_in_eV": {"rev-vdW-DF2": 5.56, "r²SCAN+rVV10": 5.6, "optB88-vdW": 5.59, "RPBE": 5.35}, "largest_move_in_rev-vdW-DF2_in_Å": 0.05}, {"face": "(010), ending 1", "outer_planes_as_cut_with_their_depths_in_Å": "Sc 0.0; Sc 2.2; Si 2.8; Si 4.4", "cell_in_Å²": 14.5, "surface_energy_in_J/m²": {"rev-vdW-DF2": 2.87, "r²SCAN+rVV10": 2.97, "optB88-vdW": 2.83, "RPBE": 2.45}, "rev-vdW-DF2_at_the_Si-poor_and_rich_limits": [2.26, 3.47], "work_function_in_eV": {"rev-vdW-DF2": 2.97, "r²SCAN+rVV10": 2.86, "optB88-vdW": 2.97, "RPBE": 2.69}, "largest_move_in_rev-vdW-DF2_in_Å": 0.15, "magnetic_in": ["r²SCAN+rVV10"]}], "lowest": {"rev-vdW-DF2": "(010), ending 2", "r²SCAN+rVV10": "(010), ending 2", "optB88-vdW": "(010), ending 2", "RPBE": "(010), ending 2"}, "lowest_slab_in_rev-vdW-DF2": {"cell": {"a_Å": 3.658, "b_Å": 3.975, "c_Å": 26.0, "alpha": 90.0, "beta": 90.0, "gamma": 90.0}, "fractional_positions": "Sc 0.7488 0.5005 0.2351; Si 0.2487 0.0005 0.2503; Si 0.7490 0.0004 0.3148; Sc 0.2489 0.5003 0.3361; Sc 0.7500 0.0000 0.4206; Si 0.2500 0.5000 0.4422; Si 0.7500 0.5000 0.5045; Sc 0.2500 0.0000 0.5261; Sc 0.7509 0.4998 0.6106; Si 0.2510 0.9998 0.6319; Si 0.7508 0.9999 0.6964; Sc 0.2505 0.4999 0.7116"}, "run_times": ["rev-vdW-DF2 relaxation of a slab, 26 runs (10 to 32 atoms): 16 to 135 s each on 16 vCPUs (AMD EPYC, Intel Xeon).", "rev-vdW-DF2 single point, with a search for lower electronic states, 26 runs (10 to 32 atoms): 32 to 841 s each on 16 vCPUs (AMD EPYC, Intel Xeon).", "r²SCAN+rVV10 single point, with a search for lower electronic states, 26 runs (10 to 32 atoms): 75 to 1,345 s each on 16 vCPUs (AMD EPYC, Intel Xeon).", "optB88-vdW single point, with a search for lower electronic states, 26 runs (10 to 32 atoms): 10 to 195 s each on 16 vCPUs (AMD EPYC, Intel Xeon).", "RPBE single point, with a search for lower electronic states, 26 runs (10 to 32 atoms): 7 to 160 s each on 16 vCPUs (AMD EPYC, Intel Xeon)."]}